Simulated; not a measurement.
{"formula": "Fr2AgAuCl6", "space_group": "I4/mmm", "property": "effective masses", "method": {"name": "r²SCAN+rVV10 without spin–orbit coupling or phonons, as the bare bands' conductivity masses, averaged over each edge's carriers at 300 K", "program": "The DFT code and BoltzTraP2 26.3.1", "known_error": "We have no test on the edges of a gap that may lie between d levels, whose masses depend strongly on the functional."}, "notes": ["A carrier's mass is the harmonic mean over directions.", "The distance to the next band is the least at one k-point, among the states within 0.1 eV of the edge.", "Spin–orbit coupling on its heavy atoms can change the masses markedly.", "Values are capped at 50 mₑ. A heavier mass is only rough, and the interpolation's noise can make it far too light.", "Coordinates of k are in the reciprocal axes of the conventional cell.", "The remaining notes are on the crystal's structure and ground state.", "Rough estimates, from structures that learned potentials relaxed, put some other structures of this formula higher, and DFT didn't calculate them.", "Nearly all the compounds of Fr from which the hull is built are copies of like elements' compounds, so a missing competing phase is likelier than usual.", "r²SCAN+rVV10 puts Cu's and Ag's filled d levels too high, so such a compound's gap is typically 1 to 2 eV too narrow, and can close."], "caution": "Some of these results are doubtful; see the notes after them.", "structure": {"cell": {"a": 7.253, "c": 11.071}, "sites": [["Fr", "4d", 0, 0.5, 0.25], ["Ag", "2a", 0, 0, 0], ["Au", "2b", 0, 0, 0.5], ["Cl", "4e", 0, 0, 0.2165], ["Cl", "8h", 0.2716, 0.2716, 0]], "relaxed_in": "r²SCAN+rVV10", "starting_structure": "a guess, made by putting other elements into another crystal's structure, with its cell estimated from like compounds, by learned potentials and a fit to DFT's volumes"}, "values": {"electron_mass_mₑ": 0.45, "electron_masses_by_direction_mₑ": {"in the ab plane": 0.3, "along c": "over 50"}, "electron_density_of_states_mass_mₑ": 2.6, "effective_density_of_conduction_states_at_300_K_per_cm3": 1e+20, "conduction_bottom_at": "near k = (0.5, 0, 0)", "distance_to_the_next_conduction_band_eV": 3.34, "hole_mass_mₑ": 0.49, "hole_masses_by_direction_mₑ": {"in the ab plane": 0.48, "along c": 0.52}, "hole_density_of_states_mass_mₑ": 1.4, "effective_density_of_valence_states_at_300_K_per_cm3": 4e+19, "valence_top_at": "near k = (0.33, 0, 0)", "distance_to_the_next_valence_band_eV": 0.95}, "ground_state": {"method": "r²SCAN+rVV10", "program": "dft", "energy_above_hull_meV_per_atom": 0, "magnetic_order": "none"}, "notes_on_the_results": {"notes": ["Electrons, whose edge lies at a point near k = (0.5, 0, 0): 0.30 mₑ in the ab plane and 160 along c, with a harmonic mean of 0.45. Their density-of-states mass, with all bands and valleys, is 2.59 mₑ. At the edge's own wavevector, the next band lies 3.85 eV higher. Among the states within 0.1 eV of the edge, that vertical distance falls to about 3.34 eV.", "The gap of these bands, 0.58 eV, is well under HSE06's with spin–orbit coupling, 1.19, so a light band's mass is probably too light."]}, "run_times": {"this_property": ["r²SCAN+rVV10 single point with band energies, 2 runs (10 atoms, 75 k-points): 38 s (bands at 1 k-point) and 42 s (bands at 27 k-points) on 4 vCPUs (Intel Xeon).", "r²SCAN+rVV10 single point with band energies, 5 runs (10 atoms, 75 k-points): from 21 s (bands at 157 k-points) to 41 s (bands at 320 k-points) on 16 vCPUs (Intel Xeon), summing to 2.6 min.", "BoltzTraP2, band interpolation and Boltzmann transport (10 atoms, 2 bands, 656 irreducible k-points): 11 s on 4 vCPUs (AMD EPYC).", "Together these used 48 vCPU-minutes."]}}